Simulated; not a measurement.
{"formula": "Pa2S3", "space_group": "Pnma", "property": "plasma frequency and Fermi velocity", "method": {"name": "r²SCAN", "program": "The DFT code and BoltzTraP2 26.3.1", "known_error": "In our tests on 28 metals, its plasma frequencies missed the measured ones by 13% in the median and were mostly too high, most of all in the magnets Fe and FeSn, at 1.7 and 2.6 times the measured."}, "notes": ["BoltzTraP2 interpolated the bands from 225 irreducible k-points. The sums over the Fermi surface are at 300 K, without spin–orbit coupling. The plasma frequency is Drude's, unscreened. All electrons are taken to have one mean free path λ, which isn't calculated. Correlations that make electrons heavier are left out.", "In reality an actinide's 5f bands are much changed by spin–orbit coupling and by correlation, which are left out, so these figures are only a rough guide wherever those bands reach the Fermi level.", "These are the figures of the magnetic order that is given, and can change much with that order.", "The remaining notes are on the crystal's structure and ground state.", "Few compounds of Pa have been made, so a missing competing phase is likelier than usual.", "A partly filled 5f shell has several states in r²SCAN, and a calculation can end in one that is up to 0.1 eV per atom above the lowest, with another gap and another ranking of the magnetic orders.", "r²SCAN puts the filled 5f levels of protactinium too high and the empty ones too low, which can close a gap.", "r²SCAN can give a metal moments that are too large, or that the real one lacks, and can choose the wrong order."], "caution": "The crystal's structure or ground state is in some doubt; see the notes after the results.", "values": {"plasma_frequency_eV": 0.77, "rms_fermi_velocity_1e5_m_per_s": 1.14, "resistivity_times_mean_free_path_1e-16_ohm_m2": 105, "lowest_plasma_frequency_eV": 0.55, "highest_plasma_frequency_eV": 1.01, "resistivity_times_mean_free_path_along_best_axis_1e-16_ohm_m2": 64.1, "resistivity_times_mean_free_path_along_worst_axis_1e-16_ohm_m2": 187}, "structure": {"cell": {"a": 10.697, "b": 3.787, "c": 10.656}, "sites": [["Pa", "4c", 0.0159, 0.25, 0.1838], ["Pa", "4c", 0.1966, 0.25, 0.5094], ["S", "4c", 0.1229, 0.25, 0.9453], ["S", "4c", 0.2773, 0.25, 0.2074], ["S", "4c", 0.4493, 0.25, 0.8753]], "relaxed_in": "r²SCAN", "starting_structure": "a guess, made by putting other elements into another crystal's structure, and relaxing or resizing it with learned potentials"}, "ground_state": {"method": "r²SCAN", "program": "dft", "energy_above_hull_meV_per_atom": 0, "magnetic_order": "antiferromagnetic"}, "notes_on_the_results": {"notes": ["The plasma frequency is 1.01 eV along b, 0.67 along a and 0.55 along c, with a root mean square of 0.77. On their own k-mesh, these sums have 0.38 states per eV and atom at the Fermi level.", "The resistivity times λ is 64.1 × 10⁻¹⁶ Ω m² along b, 130 along a and 187 along c, with a harmonic mean of 105.", "The remaining notes are on the crystal's structure and ground state.", "The ground state's moments on protactinium are the spins alone, without the orbital moments that spin–orbit coupling brings. The real moments on protactinium, and their order, may be quite different, or they may vanish.", "Spin–orbit coupling takes the ground state's density of states at the Fermi level from 0.52 to 0.87 per eV per atom. So large a change may come from a sharp peak, and is then unreliable."]}, "run_times": {"this_property": ["r²SCAN single point with band energies, 5 runs (20 atoms, 224 k-points, spin-polarised): from 1.9 min (bands at 99 k-points) to 2.2 min (bands at 225 k-points) on 16 vCPUs, summing to 10 min.", "BoltzTraP2, band interpolation and Boltzmann transport, 3 runs (20 atoms): from 5 s (30 bands, 40 irreducible k-points) to 7 s (32 bands, 225 irreducible k-points) on 4 vCPUs (AMD EPYC), summing to 18 s.", "Together these used 2.8 vCPU-hours."]}}